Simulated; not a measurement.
{"material": "Fm-3m PbS(100) on Fm-3m NiO(100)", "family": "junctions of semiconductors and insulators", "design": {"substrate": "NiO", "film": "PbS", "fit": 1}, "method": "One abrupt interface between two stoichiometric slabs in vacuum, at 0 K, with the film strained to the substrate. Indices are on the axes of each space group's standard setting. Each crystal was relaxed beforehand in r²SCAN+rVV10 in VASP. The learned potential PET-MAD ranked its faces and endings, and with D3 chose the arrangement, and but for magnetic metals and some other magnets set the film's thinning and inner displacements and each slab's far face, which DFT holds as they are. r²SCAN+rVV10 in our DFT code (PAW, 480 eV, dipole correction) relaxed up to 6 Å on each side of the interface, and the same atoms of each slab alone, for up to three pairs of endings. The values are those of the pair with the highest work of separation less the cost of its two cuts, which is the potential's less what the bare slabs gain in DFT. Band edges are those of the unstrained bulk crystals in HSE06, plus any spin–orbit shift, lined up by the atoms' potentials in each slab's middle, and followed to the interface along any field there. The spin–orbit shifts of PbS are HSE06's own, on that build. They're how far the whole zone's edges move, against the mean potential, when the coupling is turned on.", "check_against_measurements": {"summary": "The valence offsets were compared with published measurements on 103 pairs, whatever face was measured, and the conduction offsets on 40, many of them derived from measured gaps. They were 0.91 and 0.93 eV off (root mean square). Half of the valence offsets were within 0.38 eV, but 19 missed by over 1 eV, and the worst by 3.9 eV. Sorted afterwards, those with a face that is said to be made neutral by a partly filled plane, or with a warning of a field, did no better than predicting no change, and those with a gap of over 6 eV were about 1.2 eV off. The work and the dipole are unchecked. About a fifth of the library was added after this comparison: most of its magnets, ordered alloys and semimetals, every crystal of over 24 atoms, and those with Pr, Nd or a noble gas.", "properties": {"valence offset": {"bar": "missed, with a mean error in a change of 0.92 eV, against a bar of 0.35 and 1.76 for predicting no change", "least_change_taken_as_resolved": "0.95 eV"}, "conduction offset": {"bar": "missed, with a mean error in a change of 0.70 eV, against a bar of 0.35 and 1.42 for predicting no change", "least_change_taken_as_resolved": "0.95 eV"}}}, "known_limit": "Our DFT code often warns that a k-mesh, which is shifted off Γ, lacks the crystal's symmetry. For 107 bulk crystals with that warning, the HSE06 gaps were within 0.1 eV of VASP's. Its effect on the slabs is untested.", "warnings": ["HSE06 can miss a magnet's gap by over 1 eV. It makes those of iron(III)'s and chromium(III)'s oxides too wide, and those of manganese(II)'s compounds too narrow.", "Nothing tests how far the two crystals would react in time, or whether this interface could be grown. Other faces, endings or oxygen contents can give very different values."], "caution": "Some of these results are doubtful; see the notes after them.", "substrate": {"formula": "NiO", "space_group": "Fm-3m", "lattice_lengths_A": [4.149, 4.149, 4.149], "face": "(100)", "cells_in_the_ending": 1, "outer_planes_before_relaxing": "Ni₂O₂, Ni₂O₂ at 2.1 Å", "on_the_relaxed_bare_face": "each element's outermost atom lies at a depth of 0.0 Å for O and 0.0 Å for Ni", "space_group_note": "The group is that without the spins. The cell was relaxed in a magnetic order of lower symmetry.", "hse06_gap_eV": 4.62, "r2scan_rvv10_gap_without_spin_orbit_coupling_eV": 2.4, "spin_orbit_coupling_included": false, "bare_ionisation_energy_eV": 6.06, "bare_electron_affinity_eV": 1.44}, "film": {"formula": "PbS", "space_group": "Fm-3m", "lattice_lengths_A": [5.944, 5.944, 5.944], "face": "(100)", "cells_in_the_ending": 1, "outer_planes_before_relaxing": "PbS, PbS at 3.0 Å", "on_the_relaxed_bare_face": "each element's outermost atom lies at a depth of 0.0 Å for Pb and 0.1 Å for S", "note": "The lattice lengths are the unstrained crystal's, and the bare levels the strained film's.", "hse06_gap_eV": 0.3, "r2scan_rvv10_gap_without_spin_orbit_coupling_eV": 0.59, "spin_orbit_coupling_included": true, "bare_ionisation_energy_eV": 4.33, "bare_electron_affinity_eV": 4.03}, "fit": "2 cells of PbS(100) on 2 of NiO(100), with [010] along [01-1], in 34.4 Å² and 104 atoms; the film is strained by −1.2% and −1.4% in the plane and +0.6% along its normal", "values": {"valence_offset_eV": 0.97, "conduction_offset_eV": -3.34, "work_of_separation_J_per_m2": 0.97, "shortest_distance_across_A": 2.62, "interface_dipole_eV": -0.75, "alignment": "straddling (type I), with the lower conduction edge in PbS and the higher valence edge in PbS"}, "standard_errors": {}, "definitions": {"valence_offset_eV": "The film's valence edge less the substrate's.", "conduction_offset_eV": "The film's conduction edge less the substrate's.", "work_of_separation_J_per_m2": "The energy to part the interface into two relaxed slabs, with the film still strained.", "shortest_distance_across_A": "The shortest distance between an atom of the substrate and one of the film.", "interface_dipole_eV": "How far joining raises the film's levels against the substrate's, from where a common vacuum level puts them."}, "search": ["the learned potential PET-MAD, with D3's dispersion, relaxed 32 placings, and has a work of separation of 0.66 J/m² for this one", "NiO ends, before relaxing and in one cell of its face, in Ni₂O₂, Ni₂O₂ at 2.1 Å", "PbS ends, before relaxing and in one cell of its face, in PbS, PbS at 3.0 Å", "the potential has no spin, and was given Mg in place of Ni"], "other_endings": [], "bonding": "shortest distance across 2.62 Å (S–Ni, the film's atom first); contacts within 1.17 times their covalent radii and 0.7 Å of both atoms' shortest: S–Ni 5.8 per nm² at 2.62 Å, Pb–Ni 5.8 per nm² at 2.75 Å", "magnetism": ["bulk NiO is antiferromagnetic, with 1.6 µB on Ni, which came lowest from 3 collinear starts in VASP's r²SCAN before it was relaxed, by 170 meV for each magnetic atom; longer and non-collinear orders weren't tried, and the real crystal's may differ", "in our DFT code's spheres, which differ from VASP's, its magnetic atoms nearest the interface have 1.5 to 1.6 µB on Ni, against 1.6 µB on Ni at the bare face; inside the slab they have 1.6 µB on Ni", "NiO's cells are counted as magnetic ones, and its slab's moments needn't cancel", "with spins started as in the bulk, the joined cell has 0.0 µB, and its parts 0.0"], "moments_of_the_structures_atoms_bohr_magnetons": [1.56, 0.06, -1.56, -0.06, 1.58, -0.03, -1.58, 0.03, 1.56, -0.0, -1.56, 0.0, 1.57, -0.0, -1.57, 0.0, 1.57, -0.0, -1.57, 0.0, 1.57, 0.0, -1.57, 0.0, 1.55, -0.0, -1.57, 0.0, 1.56, 0.01, -1.56, -0.05, 1.57, -0.05, -1.46, 0.05, 1.56, 0.06, -1.56, -0.06, 1.58, -0.03, -1.58, 0.03, 1.56, -0.0, -1.56, 0.0, 1.57, -0.0, -1.57, 0.0, 1.57, -0.0, -1.57, 0.0, 1.57, -0.0, -1.57, -0.0, 1.57, -0.0, -1.55, 0.0, 1.56, 0.05, -1.56, -0.01, 1.46, -0.05, -1.57, 0.05, -0.0, 0.0, -0.0, -0.0, -0.0, -0.0, -0.0, -0.0, -0.0, -0.0, -0.0, -0.0, -0.01, -0.02, -0.02, -0.02, 0.0, -0.0, 0.0, 0.0, 0.0, 0.0, 0.0, 0.0, 0.0, 0.0, 0.0, 0.0, 0.01, 0.02, 0.02, 0.02], "structure": {"cell_A": [[0.0, 5.862, 0.0], [-5.873, 0.0, 0.0], [0.0, 0.0, 53.76]], "symbols": "Ni O Ni O Ni O Ni O Ni O Ni O Ni O Ni O Ni O Ni O Ni O Ni O Ni O Ni O Ni O Ni O Ni O Ni O Ni O Ni O Ni O Ni O Ni O Ni O Ni O Ni O Ni O Ni O Ni O Ni O Ni O Ni O Ni O Ni O Ni O Ni O Pb S Pb S Pb S Pb S Pb S Pb S Pb S Pb S Pb S Pb S Pb S Pb S Pb S Pb S Pb S Pb S", "substrate_atoms": 72, "positions_from_the_learned_potential_A": [[-2.94, 5.84, 6.59], [-1.47, 1.44, 6.57], [-2.94, 2.91, 6.59], [-1.47, 4.37, 6.57], [-1.47, 1.44, 8.68], [-2.94, 2.91, 8.71], [-1.47, 4.37, 8.68], [-2.94, 5.84, 8.7], [-2.94, 2.91, 10.79], [-1.47, 4.37, 10.81], [-2.94, 5.84, 10.79], [-1.47, 1.44, 10.81], [-1.47, 4.37, 12.9], [-2.94, 5.84, 12.9], [-1.47, 1.44, 12.9], [-2.94, 2.91, 12.9], [-2.94, 5.84, 14.97], [-1.47, 1.45, 14.97], [-2.94, 2.91, 14.97], [-1.47, 4.38, 14.97], [-1.47, 1.45, 17.05], [-2.94, 2.92, 17.05], [-1.47, 4.38, 17.05], [-2.94, 5.85, 17.05], [-2.93, 2.92, 19.16], [-1.47, 4.38, 19.13], [-2.94, 5.85, 19.17], [-1.47, 1.45, 19.13], [-1.47, 4.38, 21.27], [-2.93, 5.85, 21.23], [-1.47, 1.45, 21.27], [-2.93, 2.91, 21.23], [-2.93, 5.85, 23.52], [-1.46, 1.45, 23.36], [-2.93, 2.92, 23.28], [-1.46, 4.38, 23.36], [-0.0, 5.84, 6.59], [-4.41, 1.44, 6.57], [-0.0, 2.91, 6.59], [-4.41, 4.37, 6.57], [-4.41, 1.44, 8.68], [-0.0, 2.91, 8.71], [-4.41, 4.37, 8.68], [-0.0, 5.84, 8.7], [-0.0, 2.91, 10.79], [-4.41, 4.37, 10.81], [-0.0, 5.84, 10.79], [-4.41, 1.44, 10.81], [-4.4, 4.37, 12.9], [-5.87, 5.84, 12.9], [-4.4, 1.44, 12.9], [-5.87, 2.91, 12.9], [-5.87, 5.84, 14.97], [-4.4, 1.45, 14.97], [-5.87, 2.91, 14.97], [-4.4, 4.38, 14.97], [-4.4, 1.45, 17.05], [-5.87, 2.92, 17.05], [-4.4, 4.38, 17.05], [-5.87, 5.85, 17.05], [-5.87, 2.91, 19.17], [-4.4, 4.38, 19.13], [-5.87, 5.85, 19.16], [-4.4, 1.45, 19.13], [-4.4, 4.38, 21.27], [-5.87, 5.85, 21.23], [-4.4, 1.45, 21.27], [-5.87, 2.91, 21.23], [-5.87, 5.85, 23.28], [-4.4, 1.45, 23.36], [-5.87, 2.92, 23.51], [-4.4, 4.38, 23.36], [-5.86, 2.88, 47.19], [-2.92, 2.88, 47.12], [-2.92, 2.88, 44.34], [-5.85, 2.88, 44.39], [-5.86, 2.88, 41.23], [-2.92, 2.88, 41.23], [-2.92, 2.88, 38.24], [-5.86, 2.88, 38.24], [-5.86, 2.88, 35.25], [-2.92, 2.88, 35.25], [-2.92, 2.88, 32.26], [-5.86, 2.88, 32.26], [-5.86, 2.89, 29.2], [-2.93, 2.88, 29.09], [-2.92, 2.86, 26.36], [-5.87, 2.9, 26.37], [-2.92, 5.81, 47.19], [-5.85, 5.81, 47.12], [-5.85, 5.81, 44.34], [-2.91, 5.81, 44.39], [-2.92, 5.81, 41.23], [-5.86, 5.81, 41.23], [-5.86, 5.81, 38.24], [-2.92, 5.81, 38.24], [-2.92, 5.81, 35.25], [-5.86, 5.81, 35.25], [-5.86, 5.81, 32.26], [-2.92, 5.81, 32.26], [-2.92, 5.81, 29.2], [-5.86, 5.81, 29.09], [-5.86, 5.79, 26.36], [-2.91, 5.82, 26.37]], "relaxed_positions_A": [[-2.94, 5.84, 6.59], [-1.47, 1.44, 6.57], [-2.94, 2.91, 6.59], [-1.47, 4.37, 6.57], [-1.47, 1.44, 8.68], [-2.94, 2.91, 8.71], [-1.47, 4.37, 8.68], [-2.94, 5.84, 8.7], [-2.94, 2.91, 10.79], [-1.47, 4.37, 10.81], [-2.94, 5.84, 10.79], [-1.47, 1.44, 10.81], [-1.47, 4.37, 12.9], [-2.94, 5.84, 12.9], [-1.47, 1.44, 12.9], [-2.94, 2.91, 12.9], [-2.94, 5.84, 14.97], [-1.47, 1.45, 14.97], [-2.94, 2.91, 14.97], [-1.47, 4.38, 14.97], [-1.47, 1.45, 17.05], [-2.94, 2.92, 17.05], [-1.47, 4.38, 17.05], [-2.94, 5.85, 17.05], [-2.94, 2.92, 19.12], [-1.47, 4.39, 19.13], [-2.94, 5.85, 19.14], [-1.47, 1.45, 19.13], [-1.47, 4.39, 21.22], [-2.94, 5.86, 21.23], [-1.47, 1.46, 21.22], [-2.94, 2.92, 21.19], [-2.93, 5.86, 23.4], [-1.47, 1.47, 23.26], [-2.94, 2.95, 23.2], [-1.46, 4.4, 23.26], [-0.0, 5.84, 6.59], [-4.41, 1.44, 6.57], [-0.0, 2.91, 6.59], [-4.41, 4.37, 6.57], [-4.41, 1.44, 8.68], [-0.0, 2.91, 8.71], [-4.41, 4.37, 8.68], [-0.0, 5.84, 8.7], [-0.0, 2.91, 10.79], [-4.41, 4.37, 10.81], [-0.0, 5.84, 10.79], [-4.41, 1.44, 10.81], [-4.4, 4.37, 12.9], [-5.87, 5.84, 12.9], [-4.4, 1.44, 12.9], [-5.87, 2.91, 12.9], [-5.87, 5.84, 14.97], [-4.4, 1.45, 14.97], [-5.87, 2.91, 14.97], [-4.4, 4.38, 14.97], [-4.4, 1.45, 17.05], [-5.87, 2.92, 17.05], [-4.4, 4.38, 17.05], [-5.87, 5.85, 17.05], [-5.87, 2.92, 19.14], [-4.4, 4.39, 19.13], [-5.87, 5.85, 19.12], [-4.4, 1.45, 19.13], [-4.4, 4.39, 21.22], [-5.87, 5.85, 21.19], [-4.4, 1.46, 21.22], [-5.87, 2.93, 21.23], [-5.87, 5.88, 23.2], [-4.4, 1.47, 23.26], [-5.87, 2.93, 23.4], [-4.41, 4.4, 23.26], [-5.86, 2.88, 46.83], [-2.92, 2.88, 46.76], [-2.92, 2.88, 43.98], [-5.85, 2.88, 44.03], [-5.86, 2.88, 40.87], [-2.92, 2.88, 40.87], [-2.92, 2.88, 37.88], [-5.86, 2.88, 37.88], [-5.86, 2.88, 34.89], [-2.92, 2.88, 34.89], [-2.92, 2.88, 31.9], [-5.86, 2.88, 31.9], [-5.86, 2.87, 28.85], [-2.92, 2.88, 28.81], [-2.91, 2.82, 25.96], [-5.87, 2.9, 26.02], [-2.93, 5.81, 46.83], [-5.86, 5.81, 46.76], [-5.86, 5.81, 43.98], [-2.92, 5.81, 44.03], [-2.92, 5.81, 40.87], [-5.86, 5.81, 40.87], [-5.86, 5.81, 37.88], [-2.92, 5.81, 37.88], [-2.92, 5.81, 34.89], [-5.86, 5.81, 34.89], [-5.86, 5.81, 31.9], [-2.92, 5.81, 31.9], [-2.92, 5.81, 28.85], [-5.86, 5.81, 28.81], [-5.85, 5.75, 25.96], [-2.93, 5.83, 26.02]], "largest_force_eV_per_A": 0.071}, "notes_on_the_results": {"warnings": ["Spin–orbit coupling may close or invert PbS's gap, so its edges may be out by a few tenths of an eV.", "The comparison with measurements had no search of the whole zone, and took every spin–orbit shift from r²SCAN, so it doesn't test how the edges of PbS are found here."]}, "run_times": ["structure search with the learned potential PET-MAD and D3 (104 atoms): 150 s on 16 vCPUs (Intel Xeon).", "r²SCAN+rVV10 potentials and edges of a bulk crystal in our DFT code, 2 runs (2 to 4 atoms): 5 to 7 s each on 16 vCPUs (AMD EPYC).", "HSE06 band edges of a bulk crystal in our DFT code, 2 runs (2 to 4 atoms): 8 to 9 s each on 16 vCPUs (AMD EPYC).", "r²SCAN+rVV10 relaxation of a slab in our DFT code, 3 runs (32 to 104 atoms): 26 to 2,301 s each on 16 vCPUs (AMD EPYC, Intel Xeon).", "r²SCAN+rVV10 single point of a slab in our DFT code, 3 runs (32 to 104 atoms): 20 to 176 s each on 16 vCPUs (AMD EPYC).", "HSE06 band edges of NiO, at listed points and over the zone, in our DFT code (4 atoms): 10 s on 16 vCPUs (AMD EPYC).", "HSE06 band edges of PbS, at listed points and over the zone, in our DFT code (2 atoms): 9 s on 16 vCPUs (AMD EPYC).", "HSE06 band edges of PbS over the zone, without and with spin–orbit coupling, each started from r²SCAN, in our DFT code (2 atoms): 54 s on 16 vCPUs (Intel Xeon)."]}